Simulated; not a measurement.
{"series": "Defects on a site of Zr in monoclinic ZrO2, at the charge +2", "what_changes": "the guest", "about": "These values are gathered from the members' own records, and the series may have further members that aren't given here. A pair of members is compared in the methods that have both. The methods disagree on it if two put it in opposite orders, each by more than any stated margin, and it's otherwise too close to tell if one is within that margin. Signs are counted likewise. A percentage is null where the mean size is within the margin. Agreement between methods doesn't show that they're right.", "quantities": [{"quantity": "the relaxation volume with the Fermi level tied to the conduction band's edge, in Å³", "methods_and_checks": ["Plane-wave PAW DFT, from supercells' stresses, with each method on its own lattice. Against measurements, and as a share of their mean size, HSE06 missed the volumes of 12 dopants in Si, Ge, GaAs and diamond by 20% on average, the pressure shifts of 16 levels in Si, Ge, GaAs and InP by 19%, and the traceless dipoles of 6 defects in Si and diamond by 26%, with every clear sign right. Most of those levels' shifts are largely the band's own. No other host was checked, and so no oxide or nitride."], "members": [{"member": "Au on a site of Zr", "HSE06": 0.0, "DD-r²SCAN": -0.2, "r²SCAN": -0.8}, {"member": "Mo on a site of Zr", "HSE06": -5.3, "DD-r²SCAN": -5.9, "r²SCAN": -5.9}, {"member": "Re on a site of Zr", "HSE06": -6.3, "DD-r²SCAN": -6.4, "r²SCAN": -6.4}, {"member": "W on a site of Zr", "HSE06": -5.7, "DD-r²SCAN": -6.3, "r²SCAN": -6.3}], "agreement": {"margin": 0.7, "all methods": {"on_each_member's_sign": {"agree": 3, "disagree": 0, "too_close_to_tell": 1}, "on_each_pair's_order": {"agree": 3, "disagree": 0, "too_close_to_tell": 3}}, "DD-r²SCAN against HSE06": {"on_each_member's_sign": {"agree": 3, "disagree": 0, "too_close_to_tell": 1}, "on_each_pair's_order": {"agree": 3, "disagree": 0, "too_close_to_tell": 3}, "mean_difference": -0.375, "mean_absolute_difference_as_percent_of_the_mean_size": 8.7, "mean_absolute_difference_in_changes_between_members_as_percent_of_their_mean_size": 9.8}, "r²SCAN against HSE06": {"on_each_member's_sign": {"agree": 3, "disagree": 0, "too_close_to_tell": 1}, "on_each_pair's_order": {"agree": 3, "disagree": 0, "too_close_to_tell": 3}, "mean_difference": -0.525, "mean_absolute_difference_as_percent_of_the_mean_size": 12.1, "mean_absolute_difference_in_changes_between_members_as_percent_of_their_mean_size": 10.9}}}]}